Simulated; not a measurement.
{"formula": "Li6PaO6", "space_group": "R-3m", "property": "orbital make-up of the electronic states", "method": {"name": "r²SCAN, with Löwdin's projections of the states", "program": "our DFT code", "known_error": "In our tests on 61 crystals, our DFT code and VASP agreed within 0.05 eV on a centre and 1 point on a share nine times in ten, but another choice of orbitals often changes a share by 10 to 60% of itself, and typically moves a centre by 0.1 eV, or by 0.3 for an early metal's d and 0.7 for a metal's p."}, "notes": ["Our DFT code projects the states on free atoms' orbitals, made orthogonal by Löwdin's method, and our own script averages over energy, so counts and shares are approximate.", "A shell's centre is the mean energy of the middle 80% of its filled states, over all its element's atoms, and its marks are the means around their 10% and 90% points. Its count includes its share of the bonds, so a formally empty shell has one too.", "What a shell has below the lowest energy that is counted, as in the 2s bands of N, O and F, is left out, so its count can be short.", "Energies are from the Fermi level, and states are counted down to −12 eV. A shell may have gaps between its marks, so its centre is a mean and needn't be a level. Weight in a distant band can pull a mark far out, and the centre too.", "In reality the 5f states of Pa are much changed by spin–orbit coupling and by correlation, which are left out, so their figures are only a rough guide.", "Densities of states are of both spins, and are converged to about 5%, except beside narrow peaks and in dips. Those at the Fermi level are averaged over about 0.1 eV, so beside a steep edge they take in its tail.", "The rest of the states lies in shells that aren't named, such as most elements' outer s, or in no orbital, as between the atoms. Most metals' empty p shells aren't projected on, so their neighbours' counts and shares take in part of that weight.", "The d shell of Pa is wide enough to take in part of the neighbours' states, so its weight in the filled states and at the Fermi level can be too high.", "The remaining notes are on the crystal's structure and ground state.", "Few compounds of Pa have been made, so a missing competing phase is likelier than usual.", "Without a U, r²SCAN can turn an insulating oxide or halide with moments into a metal.", "r²SCAN can give a metal moments that are too large, or that the real one lacks, and can choose the wrong order."], "values": {"filled_shells": {"Pa 6d": {"electrons_per_atom": 1.7, "centre_eV": -2.89, "lower_mark_eV": -3.5, "upper_mark_eV": -2.1}, "Pa 5f": {"electrons_per_atom": 1.6, "centre_eV": -1.56, "lower_mark_eV": -2.4, "upper_mark_eV": -0.4}, "O 2p": {"electrons_per_atom": 5.0, "centre_eV": -1.74, "lower_mark_eV": -3.1, "upper_mark_eV": -0.5}}, "states_at_the_fermi_level_per_eV_per_atom": 0.2, "mean_states_per_eV_per_atom_in_ranges_from_the_fermi_level": {"−1.5 to 0 eV": 0.73, "−0.3 to 0 eV": 0.41, "0 to 0.3 eV": 0.18, "0 to 1.5 eV": 0.051}, "shares_at_the_fermi_level_percent": {"O 2p": 83, "Pa 5f": 7, "the rest": 9}, "states_at_the_fermi_level_per_eV_per_atom_of_its_element": {"Pa 6d": 0.008, "Pa 5f": 0.19, "O 2p": 0.36}}, "structure": {"cell": {"a": 8.459, "c": 7.367}, "sites": [["Li", "18f", 0.3561, 0, 0], ["Pa", "3a", 0, 0, 0], ["O", "18h", 0.1279, 0.8721, 0.1436]], "relaxed_in": "r²SCAN", "starting_structure": "a guess, made by putting other elements into another crystal's structure, and relaxing or resizing it with learned potentials"}, "ground_state": {"method": "r²SCAN", "program": "our DFT code", "energy_above_hull_meV_per_atom": 17, "magnetic_order": "ferromagnetic"}, "notes_on_the_results": {"notes": ["Within 1.5 eV of the Fermi level the density of states, per eV and atom and averaged over about 0.1 eV, is highest (0.96) at −1.45 eV. Within 1.5 eV of the Fermi level it is lowest (0.000) at the upper end of that range.", "The remaining notes are on the crystal's structure and ground state.", "The ground state's Fermi level lies about 0.4 eV below a gap of about 3.5 eV, with 1 hole between them for every 13 atoms.", "Spin–orbit coupling takes the ground state's density of states at the Fermi level from 0.20 to 0.29 per eV per atom."]}, "run_times": {"this_property": ["Our DFT code, r²SCAN single point with density of states (13 atoms, 7×7×7 k-mesh, 13×13×13 k-mesh for the density of states, spin-polarised): 21 s on 16 vCPUs (AMD EPYC)."]}}